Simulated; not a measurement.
{"formula": "Sc3TaRh12", "space_group": "P4/mmm", "property": "orbital make-up of the electronic states", "method": {"name": "r²SCAN, with Löwdin's projections of the states", "program": "our DFT code", "known_error": "In our tests on 61 crystals, our DFT code and VASP agreed within 0.05 eV on a centre and 1 point on a share nine times in ten, but another choice of orbitals often changes a share by 10 to 60% of itself, and typically moves a centre by 0.1 eV, or by 0.3 for an early metal's d and 0.7 for a metal's p."}, "notes": ["Our DFT code projects the states on free atoms' orbitals, made orthogonal by Löwdin's method, and our own script averages over energy, so counts and shares are approximate.", "A shell's centre is the mean energy of the middle 80% of its filled states, over all its element's atoms, and its marks are the means around their 10% and 90% points. Its count includes its share of the bonds, so a formally empty shell has one too.", "Energies are from the Fermi level, and states are counted down to −12 eV, or −17 for Sc 3d and Ta 5d. A shell may have gaps between its marks, so its centre is a mean and needn't be a level. Weight in a distant band can pull a mark far out, and the centre too.", "Densities of states are of both spins, and are converged to about 5%, except beside narrow peaks and in dips. Those at the Fermi level are averaged over about 0.1 eV, so beside a steep edge they take in its tail.", "The rest of the states lies in shells that aren't named, such as most elements' outer s, or in no orbital, as between the atoms. Most metals' empty p shells aren't projected on, so their neighbours' counts and shares take in part of that weight.", "The d shell of Sc is wide enough to take in part of the neighbours' states, so its weight in the filled states and at the Fermi level can be too high.", "These states are calculated without spin–orbit coupling, which would split Ta 5d."], "structure": {"cell": {"a": 3.887, "c": 15.576}, "sites": [["Sc", "1a", 0, 0, 0], ["Sc", "2g", 0, 0, 0.2513], ["Ta", "1b", 0, 0, 0.5], ["Rh", "1c", 0.5, 0.5, 0], ["Rh", "1d", 0.5, 0.5, 0.5], ["Rh", "2h", 0.5, 0.5, 0.2507], ["Rh", "4i", 0, 0.5, 0.1254], ["Rh", "4i", 0, 0.5, 0.3792]], "relaxed_in": "r²SCAN", "starting_structure": "a guess, made by putting other elements into another crystal's structure, and relaxing or resizing it with learned potentials"}, "values": {"filled_shells": {"Sc 3d": {"electrons_per_atom": 1.8, "centre_eV": -2.51, "lower_mark_eV": -4.5, "upper_mark_eV": -0.6}, "Ta 5d": {"electrons_per_atom": 3.7, "centre_eV": -3.33, "lower_mark_eV": -5.3, "upper_mark_eV": -0.8}, "Rh 4d": {"electrons_per_atom": 8.3, "centre_eV": -2.63, "lower_mark_eV": -4.6, "upper_mark_eV": -0.7}}, "states_at_the_fermi_level_per_eV_per_atom": 0.86, "mean_states_per_eV_per_atom_in_ranges_from_the_fermi_level": {"−1.5 to 0 eV": 1.29, "−0.3 to 0 eV": 0.88, "0 to 0.3 eV": 0.77, "0 to 1.5 eV": 0.56}, "shares_at_the_fermi_level_percent": {"Rh 4d": 68, "Sc 3d": 11, "Ta 5d": 4, "the rest": 18}, "states_at_the_fermi_level_per_eV_per_atom_of_its_element": {"Sc 3d": 0.48, "Ta 5d": 0.5, "Rh 4d": 0.78}}, "ground_state": {"method": "r²SCAN", "program": "our DFT code", "energy_above_hull_meV_per_atom": 9, "magnetic_order": "none"}, "notes_on_the_results": {"notes": ["Within 1.5 eV of the Fermi level the density of states, per eV and atom and averaged over about 0.1 eV, is highest (1.96) at −1.05 eV. Within 1.5 eV of the Fermi level it is lowest (0.055) at the upper end of that range."]}, "run_times": {"this_property": ["Our DFT code, r²SCAN single point with density of states (16 atoms, 243 k-points, 1,445-point k-mesh for the density of states): 43 s on 16 vCPUs (Intel Xeon)."]}}